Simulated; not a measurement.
{"film": "amorphous In–Ga–Zn oxide (In:Ga:Zn = 1:4:1)", "defect": "one H in an oxygen vacancy", "series": "Single H atoms in oxygen vacancies in amorphous In–Ga–Zn oxide (In:Ga:Zn = 1:4:1), from site to site", "method": "Plane-wave PAW DFT in our DFT code, at the one k-point (¼, ¼, ¼) and at the film's own fixed lattice. r²SCAN found the structures, with the middle of a smooth cutoff at 330 eV in the searches and then at 540 eV. HSE06, DD-PBE0 and HISS are single points at those structures, at 510 eV. DD-PBE0 has 1/ε∞ = 0.294 of exact exchange, by the film's calculated ε∞, and HISS is a double range-separated hybrid. An even number of electrons was relaxed without spin, and then tested for a lower magnetic state in r²SCAN, but in the hybrids only at saddles with a narrow gap. \"HSE06, relaxed\" is no single point, but has each structure converged again in HSE06. At each charge DFT relaxed starting structures about the site, and for a full shell that stayed there a learned potential proposed more. The lowest form at the site was taken, which needn't be the lowest in the cell. Where hops were searched, it then settled, step by step, into any lower minimum that it reaches with its electrons kept, either over less than 0.2 eV or, if that minimum is no hop away, by a way no higher than its lowest hop. Values are for the settled form unless they say otherwise. Only forms with the H on metal were searched, and a hydroxyl beside trapped electrons may lie lower. Further electrons count as the defect's if a metal within 4.2 Å of the H has a good share of them, so their trap may be a new bond beside it. Some starts at −1 moved metals or an O by 1 to 3 Å to make room for one, and how fast such a form arises is unknown. The learned potential followed up only the first round of those starts, and only where that gave a new or lower form. A hop moves an O or H by over 1.5 Å to another site, or changes what an H is bonded to. It keeps any trapped electrons at every minimum and saddle on its way, and in r²SCAN has a barrier back of at least 0.15 eV. Its barrier is r²SCAN's highest saddle over the start, with no zero-point energy or correction for images. Where it has several, those within 0.1 eV of that one were tested too, and some lower ones, as where its prefactor is large. Its rate adds the waiting time over any of them that lengthens the wait by a quarter or more in some method. An untested one may still be the slowest. A rate is along that one way, and counts no time in any minimum but the start. A hop's end may fall further. A single hop may be undone, so these aren't the activation energies of diffusion. Climbing-image nudged elastic bands (NEBs) ran towards the likeliest neighbouring minima. A saddle was sought at each hump, and any that converged was relaxed down both sides, until saddles, or NEBs with no hump, joined the two ends, or a few rounds had run. The lowest hops found are given, with each sort of end in turn. Rates are from harmonic transition-state theory with quantum modes and no thermal expansion, times Skodje and Truhlar's tunnelling factor for a parabolic barrier. A prefactor is one saddle's rate divided by exp(−barrier/kT), so it includes the zero-point energy, which the barrier leaves out. Every method's rate has r²SCAN's prefactor, in which any other mode within 15 cm⁻¹ of zero counts as 15. The modes are the whole cell's, at the lower cutoff. Structures and charges are r²SCAN's. In, Ga and Zn count as bonded to O within 2.65, 2.35 and 2.5 Å, and to H within 2.45, 2.2 and 2.25. A bond to O is broken or made if it passes that by 0.15 Å on both sides. Coordinates are in Å from the O, the vacant site, the H or the middle of two H.", "film's_making": "The film is modelled by 8 cubic, periodic and stoichiometric cells of 174 atoms, with no surface and no hydrogen of their own. A learned potential cooled each from a melt, at 10 K/ps from 1,900 to 700 K, at no pressure. r²SCAN relaxed the cells to zero pressure, though a cube keeps a shear stress of about 1 GPa, and aged them: it put a vacancy (neutral, and +2) or a proton at each O, or a hydride beside each metal atom, relaxed, undid that and relaxed again, and kept any form that was over 0.04 eV lower with no O–O or metal–metal bond. A wider search can still find lower ones. A sputtered or ALD film isn't made so, and its structure may differ.", "known_errors": "At 34 sites r²SCAN's search was repeated with twice the effort and another seed. Of their 50 lowest barriers, 37 stayed within 0.05 eV. The rest moved by a median of 24%, and three several-fold, mostly as the defect began in another form. At the full cutoff and with opposite finite differences, 12 hops' r²SCAN prefactors moved by 0.08 of a decade (root mean square; 20%), but the harmonic approximation itself wasn't tested. Converged again in cells eight times as large, in r²SCAN at the lower cutoff, 61 barriers moved by 0.10 eV (root mean square; 12% of their mean), and most where the defect rearranges the film widely. Nine more had saddles whose filled level lay over r²SCAN's conduction edge or within 0.3 eV of it, and at least four of those ionised. Even with their electrons kept at the defect, the nine fell by 25% on average (17% in HSE06 at those structures), and two by over 75%. At the same structures, 31 r²SCAN barriers differed in VASP by 0.05 eV (root mean square; 6%). Against the RPA at the same structures, 36 barriers of defects with H were on average 12% lower in r²SCAN, and 7 to 8% in HSE06 and DD-PBE0, while HISS's scattered by 12%. For 24 of bare vacancies, the root mean square difference was 5% in HSE06 and DD-PBE0, 10% in r²SCAN and 14% in HISS.", "lab_check": "We found no measured barrier or rate that is known to be this defect's, so these values are unchecked. Models of films' anneals and transistors' drift that were built on like calculations have missed their tests against measurements.", "cell": {"atoms": "In12 Ga48 Zn12 O102", "side_Å": 12.82, "film's_density_g/cm³": 5.53}, "site": "cell 2, site 112 (Ga3), an O that was chosen at random, apart from its cell's others", "charges": [{"charge": "+1", "start": {"vacant_O_site_in_the_perfect_film": {"its_metals_(and_how_many_O_each_has)": "Ga at 1.83 Å (4 O), Ga at 1.87 Å (5 O), Ga at 1.97 Å (6 O)", "Bader_charge_e": -1.33, "electron's_potential_energy_over_the_mean_at_O_eV": -0.14}, "hydrogen_is": "H on metal", "hydrogen": [{"nearest_O_Å": 2.403, "its_metals": "Ga at 1.60 Å (4 O), Ga at 2.09 Å (4 O)", "Bader_charge_e": -0.46}]}, "search": "36 relaxations at neighbouring places, 28 NEBs and 37 saddles", "hops": [{"hop": "from H on metal to a hydroxyl", "saddles_on_the_way": 1, "H_moves_Å": [2.49], "film's_change": {"furthest_move": "Ga by 0.39 Å", "bonds_broken": "1 Zn–O"}, "saddle": {"its_unstable_mode_moves_most": "H", "hydrogen": [{"nearest_O_Å": 1.301, "next_O_Å": 2.55, "between_those_O_Å": 3.07, "nearest_O's_metals": "Ga at 1.86 Å (5 O), In at 2.18 Å (5 O), Ga at 2.21 Å (6 O)", "its_metals": "Ga at 1.68 Å (3 O), Ga at 2.13 Å (5 O)", "Bader_charge_e": 0.07}], "atoms_within_3.5_Å_of_the_moving_H_xyz": "H 0.00 0.00 0.00; O -0.93 -0.75 -0.51; Ga -0.02 0.84 1.45; Ga -0.74 0.41 -1.96; O 0.02 -0.84 2.40; O -1.90 1.04 1.56; O 0.63 -0.79 -2.65; In -0.02 -2.45 -1.52; Ga -2.87 -0.08 0.32; O -0.18 2.16 -2.10; O -2.61 1.39 -0.96; Ga 1.41 2.82 -1.16; Ga -1.32 -2.10 2.29; O 0.99 -3.25 0.08; Ga 3.40 0.33 -0.12; O 0.87 2.04 2.61", "imaginary_wavenumber_cm⁻¹": 1232}, "end": {"hydrogen_is": "a hydroxyl", "hydrogen": [{"nearest_O_Å": 0.984, "next_O_Å": 1.76, "between_those_O_Å": 2.66, "nearest_O's_metals": "Ga at 1.90 Å (5 O), In at 2.24 Å (5 O)", "Bader_charge_e": 0.61}], "trapped_electrons": {"of_the_highest_filled_level": "Ga with 3 O has 32% (and gains 0.96 e), Ga with 4 O has 8% (and gains 0.20 e)", "closest_of_those_metals": "Ga–Ga at 3.11 Å, against 3.49 in the perfect film"}}, "end_over_the_start_eV": {"r²SCAN": 0.91, "HSE06": 0.87, "DD-PBE0": 0.91, "HISS": 1.05, "HSE06, relaxed": 0.87}, "barrier_eV": {"r²SCAN": 1.59, "HSE06": 1.65, "DD-PBE0": 1.7, "HISS": 1.82, "HSE06, relaxed": 1.65}, "barrier's_range_across_methods": {"eV": 0.23, "percent_of_their_mean": 14}, "zero-point_change_eV": -0.05, "rates": {"100 °C": {"prefactor_THz": 130.0, "log10_of_the_rate_per_second": {"r²SCAN": -7.3, "HSE06": -8.2, "DD-PBE0": -8.9, "HISS": -10.5, "HSE06, relaxed": -8.2}, "range_in_decades": 3.1, "H's_rate_over_D's": 3.3}, "250 °C": {"prefactor_THz": 52.0, "log10_of_the_rate_per_second": {"r²SCAN": -1.6, "HSE06": -2.2, "DD-PBE0": -2.7, "HISS": -3.8, "HSE06, relaxed": -2.2}, "range_in_decades": 2.2, "H's_rate_over_D's": 2.0}, "400 °C": {"prefactor_THz": 38.0, "log10_of_the_rate_per_second": {"r²SCAN": 1.7, "HSE06": 1.2, "DD-PBE0": 0.8, "HISS": 0.0, "HSE06, relaxed": 1.2}, "range_in_decades": 1.7, "H's_rate_over_D's": 1.7}}}, {"hop": "from H on metal to a hydroxyl", "saddles_on_the_way": 1, "H_moves_Å": [2.47], "film's_change": {"furthest_move": "Ga by 0.67 Å", "move_over_0.5_Å": "1 Ga", "bonds_broken": "1 Ga–O"}, "saddle": {"its_unstable_mode_moves_most": "H", "hydrogen": [{"nearest_O_Å": 1.341, "next_O_Å": 2.61, "between_those_O_Å": 3.08, "nearest_O's_metals": "Ga at 1.87 Å (5 O), Zn at 1.95 Å (4 O), Zn at 1.97 Å (5 O)", "its_metals": "Ga at 1.63 Å (3 O)", "Bader_charge_e": 0.08}], "atoms_within_3.5_Å_of_the_moving_H_xyz": "H 0.00 0.00 0.00; O 0.36 0.70 1.08; Ga -1.01 -1.14 -0.57; Zn -0.47 2.25 0.18; Zn 2.25 0.58 0.59; O 2.01 0.67 -1.52; O 2.27 -1.38 0.42; O -0.78 -2.54 0.66; O -2.76 -0.59 -0.10; Ga -0.25 0.63 2.85; Ga 0.67 1.33 -2.68; In 0.98 -2.42 1.75; O -1.99 -0.11 2.55; O -2.36 2.20 -0.33; O 0.12 2.83 -1.72; Ga 2.64 -1.21 -1.69; O -1.69 -2.19 -2.01", "imaginary_wavenumber_cm⁻¹": 1035}, "end": {"hydrogen_is": "a hydroxyl", "hydrogen": [{"nearest_O_Å": 0.968, "next_O_Å": 2.2, "between_those_O_Å": 3.13, "nearest_O's_metals": "Ga at 1.92 Å (5 O), Zn at 2.06 Å (5 O), Zn at 2.08 Å (5 O)", "Bader_charge_e": 0.55}], "trapped_electrons": {"of_the_highest_filled_level": "Ga with 3 O has 31% (and gains 0.98 e), Ga with 4 O has 9% (and gains 0.24 e)", "closest_of_those_metals": "Ga–Ga at 3.02 Å, against 3.49 in the perfect film"}}, "end_over_the_start_eV": {"r²SCAN": 1.22, "HSE06": 1.18, "DD-PBE0": 1.22, "HISS": 1.35, "HSE06, relaxed": 1.18}, "barrier_eV": {"r²SCAN": 1.59, "HSE06": 1.61, "DD-PBE0": 1.63, "HISS": 1.67, "HSE06, relaxed": 1.61}, "barrier's_range_across_methods": {"eV": 0.08, "percent_of_their_mean": 5}, "zero-point_change_eV": -0.04, "rates": {"100 °C": {"prefactor_THz": 140.0, "log10_of_the_rate_per_second": {"r²SCAN": -7.3, "HSE06": -7.6, "DD-PBE0": -7.9, "HISS": -8.4, "HSE06, relaxed": -7.6}, "range_in_decades": 1.1, "H's_rate_over_D's": 2.6}, "250 °C": {"prefactor_THz": 83.0, "log10_of_the_rate_per_second": {"r²SCAN": -1.4, "HSE06": -1.6, "DD-PBE0": -1.8, "HISS": -2.2, "HSE06, relaxed": -1.6}, "range_in_decades": 0.8, "H's_rate_over_D's": 1.9}, "400 °C": {"prefactor_THz": 66.0, "log10_of_the_rate_per_second": {"r²SCAN": 1.9, "HSE06": 1.8, "DD-PBE0": 1.6, "HISS": 1.3, "HSE06, relaxed": 1.8}, "range_in_decades": 0.6, "H's_rate_over_D's": 1.7}}}, {"hop": "H moves among the metals", "saddles_on_the_way": 1, "H_moves_Å": [5.59], "film's_change": {"furthest_move": "O by 2.19 Å", "move_over_0.5_Å": "1 O, 1 In and 1 Ga", "bonds_broken": "1 In–O, 3 Ga–O and 2 Zn–O", "bonds_made": "1 In–O and 2 Ga–O"}, "saddle": {"its_unstable_mode_moves_most": "H", "hydrogen": [{"nearest_O_Å": 2.184, "its_metals": "Zn at 1.67 Å (4 O), Ga at 1.97 Å (4 O), Ga at 2.04 Å (4 O)", "Bader_charge_e": -0.47}], "atoms_within_3.5_Å_of_the_moving_H_xyz": "H 0.00 0.00 0.00; Zn 0.24 1.59 0.43; Ga -1.43 -0.73 -1.14; Ga 1.57 -1.09 0.74; O 0.03 -1.89 -1.09; O 1.31 0.49 1.81; O -2.28 0.35 0.09; O 0.75 1.98 -1.47; O 2.61 -0.73 -0.77; O -1.13 0.16 -2.79; O 0.58 -2.63 1.39; Zn 2.40 0.82 -1.94; Ga -2.63 -0.14 1.87; O -1.37 0.03 3.10; Ga -0.62 1.97 -2.70; Ga -0.44 -3.38 -0.15; Zn 1.03 -1.82 -2.71", "imaginary_wavenumber_cm⁻¹": 114}, "end": {"hydrogen_is": "H on metal", "hydrogen": [{"nearest_O_Å": 2.254, "its_metals": "Zn at 1.66 Å (4 O), Ga at 1.70 Å (4 O)", "Bader_charge_e": -0.46}]}, "end_over_the_start_eV": {"r²SCAN": 0.94, "HSE06": 0.82, "DD-PBE0": 0.78, "HISS": 0.68, "HSE06, relaxed": 0.81}, "barrier_eV": {"r²SCAN": 1.97, "HSE06": 1.91, "DD-PBE0": 1.91, "HISS": 1.91, "HSE06, relaxed": 1.9}, "barrier's_range_across_methods": {"eV": 0.07, "percent_of_their_mean": 4}, "zero-point_change_eV": 0.04, "rates": {"100 °C": {"prefactor_THz": 0.92, "log10_of_the_rate_per_second": {"r²SCAN": -14.6, "HSE06": -13.8, "DD-PBE0": -13.8, "HISS": -13.8, "HSE06, relaxed": -13.7}, "range_in_decades": 0.9, "H's_rate_over_D's": 1.1}, "250 °C": {"prefactor_THz": 1.1, "log10_of_the_rate_per_second": {"r²SCAN": -6.9, "HSE06": -6.3, "DD-PBE0": -6.3, "HISS": -6.3, "HSE06, relaxed": -6.2}, "range_in_decades": 0.7, "H's_rate_over_D's": 1.1}, "400 °C": {"prefactor_THz": 1.3, "log10_of_the_rate_per_second": {"r²SCAN": -2.6, "HSE06": -2.2, "DD-PBE0": -2.2, "HISS": -2.2, "HSE06, relaxed": -2.1}, "range_in_decades": 0.5, "H's_rate_over_D's": 1.0}}}]}], "note_on_the_runs": "A run of rough relaxations has up to four, with the time of all and the steps of the longest.", "run_times": ["rough r²SCAN relaxations of a search, in our DFT code, 9 runs (174 atoms): 271 to 502 s each on 8 vCPUs (AMD EPYC).", "rough r²SCAN bands, with their saddles and descents, in our DFT code, 28 runs (174 atoms): 225 to 2,962 s each on 8 vCPUs (AMD EPYC, Intel Xeon).", "r²SCAN saddle search and single point, in our DFT code, 3 runs (174 atoms): 208 to 256 s each on 8 vCPUs (AMD EPYC).", "single points in HSE06, DD-PBE0, HISS, with the search for lower states, in our DFT code, 6 runs (174 atoms): 43 to 57 s each on one H100.", "HSE06 saddle search and single point, in our DFT code, 3 runs (174 atoms): 31 to 47 s each on one H100.", "r²SCAN relaxation and single point, in our DFT code, 3 runs (174 atoms): 149 to 283 s each on 8 vCPUs (AMD EPYC).", "HSE06 relaxation and single point, in our DFT code, 3 runs (174 atoms): 23 to 30 s each on one H100.", "the whole cell's rough r²SCAN force constants, by finite differences, in our DFT code, 4 runs (174 atoms): 202 to 225 s each on one H100."]}